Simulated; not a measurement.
{"material": "P6₃mc CdBr₂(0001) [4H polytype] on Fm-3m KCl(110)", "family": "junctions of semiconductors and insulators", "design": {"substrate": "KCl", "film": "CdBr2", "fit": 1}, "method": "One abrupt interface between two stoichiometric slabs in vacuum, at 0 K, with the film strained to the substrate. Indices are on the axes of each space group's standard setting. Each crystal was relaxed beforehand in r²SCAN+rVV10 in VASP. The learned potential PET-MAD ranked its faces and endings, and with D3 chose the arrangement, and but for magnetic metals and some other magnets set the film's thinning and inner displacements and each slab's far face, which DFT holds as they are. r²SCAN+rVV10 in our DFT code (PAW, 480 eV, dipole correction) relaxed up to 6 Å on each side of the interface, and the same atoms of each slab alone, for up to three pairs of endings. The values are those of the pair with the highest work of separation less the cost of its two cuts, which is the potential's less what the bare slabs gain in DFT. Band edges are those of the unstrained bulk crystals in HSE06, plus any spin–orbit shift from r²SCAN in VASP, lined up by the atoms' potentials in each slab's middle, and followed to the interface along any field there.", "check_against_measurements": {"summary": "The valence offsets were compared with published measurements on 103 pairs, whatever face was measured, and the conduction offsets on 40, many of them derived from measured gaps. They were 0.91 and 0.93 eV off (root mean square). Half of the valence offsets were within 0.38 eV, but 19 missed by over 1 eV, and the worst by 3.9 eV. Sorted afterwards, those with a face that is said to be made neutral by a partly filled plane, or with a warning of a field, did no better than predicting no change, and those with a gap of over 6 eV were about 1.2 eV off. The work and the dipole are unchecked. About a fifth of the library was added after this comparison: most of its magnets, ordered alloys and semimetals, every crystal of over 24 atoms, and those with Pr, Nd or a noble gas.", "properties": {"valence offset": {"bar": "missed, with a mean error in a change of 0.92 eV, against a bar of 0.35 and 1.76 for predicting no change", "least_change_taken_as_resolved": "0.95 eV"}, "conduction offset": {"bar": "missed, with a mean error in a change of 0.70 eV, against a bar of 0.35 and 1.42 for predicting no change", "least_change_taken_as_resolved": "0.95 eV"}}}, "known_limit": "Our DFT code often warns that a k-mesh, which is shifted off Γ, lacks the crystal's symmetry. For 107 bulk crystals with that warning, the HSE06 gaps were within 0.1 eV of VASP's. Its effect on the slabs is untested.", "warnings": ["Nothing tests how far the two crystals would react in time, or whether this interface could be grown. Other faces, endings or oxygen contents can give very different values."], "substrate": {"formula": "KCl", "space_group": "Fm-3m", "lattice_lengths_A": [6.24, 6.24, 6.24], "face": "(110)", "cells_in_the_ending": 1, "outer_planes_before_relaxing": "KCl, KCl at 2.2 Å", "on_the_relaxed_bare_face": "each element's outermost atom lies at a depth of 0.0 Å for Cl and 0.1 Å for K", "hse06_gap_eV": 6.59, "r2scan_rvv10_gap_without_spin_orbit_coupling_eV": 5.81, "spin_orbit_coupling_included": false, "bare_ionisation_energy_eV": 7.16, "bare_electron_affinity_eV": 0.57}, "film": {"formula": "CdBr2", "space_group": "P6_3mc", "lattice_lengths_A": [3.99, 3.99, 12.612], "face": "(0001)", "cells_in_the_ending": 1, "outer_planes_before_relaxing": "Br, Cd at 1.6 Å", "on_the_relaxed_bare_face": "each element's outermost atom lies at a depth of 0.0 Å for Br and 1.6 Å for Cd", "note": "The lattice lengths are the unstrained crystal's, and the bare levels the strained film's.", "hse06_gap_eV": 3.89, "r2scan_rvv10_gap_without_spin_orbit_coupling_eV": 3.42, "spin_orbit_coupling_included": true, "bare_ionisation_energy_eV": 7.82, "bare_electron_affinity_eV": 3.94}, "fit": "10 cells of CdBr₂(0001) on 5 of KCl(110), with [14-50] along [1-11], in 137.7 Å² and 210 atoms; the film is strained by +4.7% and −4.6% in the plane and +0.5% along its normal", "values": {"valence_offset_eV": -0.74, "conduction_offset_eV": -3.44, "work_of_separation_J_per_m2": 0.16, "shortest_distance_across_A": 3.37, "interface_dipole_eV": -0.08, "alignment": "staggered (type II), with the lower conduction edge in CdBr₂ and the higher valence edge in KCl"}, "standard_errors": {}, "definitions": {"valence_offset_eV": "The film's valence edge less the substrate's.", "conduction_offset_eV": "The film's conduction edge less the substrate's.", "work_of_separation_J_per_m2": "The energy to part the interface into two relaxed slabs, with the film still strained.", "shortest_distance_across_A": "The shortest distance between an atom of the substrate and one of the film.", "interface_dipole_eV": "How far joining raises the film's levels against the substrate's, from where a common vacuum level puts them."}, "search": ["the learned potential PET-MAD, with D3's dispersion, relaxed 32 placings, and has a work of separation of 0.23 J/m² for this one", "KCl ends, before relaxing and in one cell of its face, in KCl, KCl at 2.2 Å", "CdBr₂ ends, before relaxing and in one cell of its face, in Br, Cd at 1.6 Å", "this CdBr₂ is the 4H polytype, with four planes of anions to a repeat"], "other_endings": [], "bonding": "shortest distance across 3.37 Å (Br–K, the film's atom first); contacts within 1.17 times their covalent radii and 0.7 Å of both atoms' shortest: Br–K 3.6 per nm² at 3.37–3.75 Å", "structure": {"cell_A": [[-8.825, 6.24, 0.0], [-4.413, -12.481, 0.0], [0.0, 0.0, 56.0]], "symbols": "K Cl K Cl K Cl K Cl K Cl K Cl K Cl K Cl K Cl K Cl K Cl K Cl K Cl K Cl K Cl K Cl K Cl K Cl K Cl K Cl K Cl K Cl K Cl K Cl K Cl K Cl K Cl K Cl K Cl K Cl K Cl K Cl K Cl K Cl K Cl K Cl K Cl K Cl K Cl K Cl K Cl K Cl K Cl K Cl K Cl Br Cd Br Br Cd Br Br Cd Br Br Cd Br Br Cd Br Br Cd Br Br Cd Br Br Cd Br Br Cd Br Br Cd Br Br Cd Br Br Cd Br Br Cd Br Br Cd Br Br Cd Br Br Cd Br Br Cd Br Br Cd Br Br Cd Br Br Cd Br Br Cd Br Br Cd Br Br Cd Br Br Cd Br Br Cd Br Br Cd Br Br Cd Br Br Cd Br Br Cd Br Br Cd Br Br Cd Br Br Cd Br Br Cd Br Br Cd Br Br Cd Br Br Cd Br Br Cd Br Br Cd Br Br Cd Br Br Cd Br", "substrate_atoms": 90, "positions_from_the_learned_potential_A": [[-8.83, -6.24, 6.68], [-8.82, -3.12, 6.62], [-6.61, -3.12, 8.75], [-6.62, -6.24, 8.76], [-8.83, -6.24, 10.99], [-8.83, -3.12, 10.99], [-6.62, -3.12, 13.2], [-6.62, -6.24, 13.2], [-8.83, -6.24, 15.41], [-8.83, -3.12, 15.41], [-6.62, -3.12, 17.61], [-6.62, -6.24, 17.61], [-8.8, -6.24, 19.86], [-8.82, -3.12, 19.76], [-6.6, -3.1, 22.04], [-6.59, -6.23, 22.07], [-8.81, -6.2, 24.18], [-8.78, -3.09, 24.1], [-8.83, -0.0, 6.68], [-8.82, 3.12, 6.62], [-6.61, 3.12, 8.75], [-6.62, 0.0, 8.76], [-8.83, 0.0, 10.99], [-8.83, 3.12, 10.99], [-6.62, 3.12, 13.2], [-6.62, 0.0, 13.2], [-8.83, -0.0, 15.41], [-8.83, 3.12, 15.41], [-6.62, 3.12, 17.61], [-6.62, 0.0, 17.61], [-8.83, 0.0, 19.88], [-8.83, 3.12, 19.77], [-6.62, 3.12, 22.04], [-6.62, 0.01, 22.07], [-8.82, 0.02, 24.26], [-8.87, 3.14, 24.07], [-4.42, -6.24, 6.68], [-4.4, -3.12, 6.62], [-2.2, -3.12, 8.75], [-2.21, -6.24, 8.76], [-4.41, -6.24, 10.99], [-4.41, -3.12, 10.99], [-2.21, -3.12, 13.2], [-2.21, -6.24, 13.2], [-4.41, -6.24, 15.41], [-4.41, -3.12, 15.41], [-2.21, -3.12, 17.61], [-2.21, -6.24, 17.61], [-4.4, -6.24, 19.88], [-4.41, -3.12, 19.76], [-2.25, -3.13, 22.04], [-2.21, -6.24, 22.09], [-4.4, -6.26, 24.28], [-4.43, -3.13, 24.15], [-4.42, -0.0, 6.68], [-8.82, -9.36, 6.62], [-6.61, -9.36, 8.75], [-2.21, 0.0, 8.76], [-4.41, 0.0, 10.99], [-4.41, 3.12, 10.99], [-6.62, -9.36, 13.2], [-2.21, -0.0, 13.2], [-4.41, -0.0, 15.41], [-4.41, 3.12, 15.41], [-6.62, -9.36, 17.61], [-2.21, 0.0, 17.61], [-4.42, 0.01, 19.86], [-8.82, -9.36, 19.77], [-6.62, -9.35, 22.07], [-2.25, 0.01, 22.04], [-4.44, -0.01, 24.24], [-8.84, -9.33, 24.12], [-0.0, -0.0, 6.68], [-4.4, -9.36, 6.62], [-11.03, -3.12, 8.75], [-11.03, -6.24, 8.76], [-4.41, -12.48, 10.99], [-4.41, -9.36, 10.99], [-11.03, -3.12, 13.2], [-11.03, -6.24, 13.2], [0.0, 0.0, 15.41], [-4.41, -9.36, 15.41], [-11.03, -3.12, 17.61], [-11.03, -6.24, 17.61], [-0.01, 0.0, 19.86], [-4.41, -9.36, 19.77], [-11.0, -3.11, 22.04], [-11.01, -6.23, 22.02], [-0.0, -0.01, 24.1], [-4.37, -9.4, 24.1], [-8.69, 0.53, 49.38], [-6.34, 0.93, 47.81], [-7.96, 2.58, 46.25], [-6.25, 1.02, 43.11], [-8.6, 0.61, 41.54], [-7.87, 2.7, 39.96], [-8.62, 0.6, 36.77], [-6.27, 1.01, 35.2], [-7.89, 2.66, 33.62], [-6.18, 1.08, 30.5], [-8.49, 0.73, 28.94], [-7.76, 2.79, 27.39], [-4.72, -0.72, 49.38], [-2.37, -0.31, 47.81], [-3.99, 1.33, 46.25], [-2.28, -0.23, 43.11], [-4.63, -0.64, 41.54], [-3.89, 1.45, 39.96], [-4.65, -0.65, 36.77], [-2.3, -0.24, 35.2], [-3.92, 1.42, 33.62], [-2.2, -0.15, 30.53], [-4.51, -0.54, 28.97], [-3.81, 1.54, 27.4], [-7.81, -3.22, 49.38], [-5.46, -2.81, 47.81], [-7.08, -1.16, 46.25], [-5.37, -2.72, 43.11], [-7.72, -3.13, 41.54], [-6.98, -1.04, 39.96], [-7.74, -3.14, 36.77], [-5.38, -2.73, 35.2], [-7.01, -1.08, 33.62], [-5.35, -2.66, 30.38], [-7.7, -3.04, 28.79], [-6.91, -0.91, 27.28], [-10.89, -5.71, 49.38], [-8.54, -5.31, 47.81], [-10.17, -3.66, 46.25], [-8.46, -5.22, 43.11], [-10.81, -5.63, 41.54], [-10.07, -3.54, 39.96], [-10.83, -5.64, 36.77], [-8.47, -5.23, 35.2], [-10.1, -3.58, 33.62], [-8.35, -5.08, 30.49], [-10.72, -5.5, 29.05], [-10.07, -3.48, 27.36], [-0.75, -1.97, 49.38], [-7.22, 4.68, 47.81], [-4.43, -12.4, 46.25], [-7.13, 4.77, 43.11], [-9.49, 4.35, 41.54], [-13.16, -6.03, 39.96], [-0.68, -1.9, 36.77], [-7.15, 4.76, 35.2], [-4.36, -12.31, 33.62], [-7.09, 4.85, 30.52], [-9.42, 4.44, 28.94], [-13.1, -5.91, 27.43], [-3.83, -4.46, 49.38], [-1.48, -4.06, 47.81], [-3.11, -2.41, 46.25], [-10.22, 2.27, 43.11], [-3.75, -4.38, 41.54], [-3.01, -2.29, 39.96], [-3.77, -4.39, 36.77], [-1.41, -3.98, 35.2], [-3.04, -2.33, 33.62], [-10.2, 2.32, 30.43], [-3.7, -4.27, 28.81], [-2.9, -2.15, 27.34], [-6.92, -6.96, 49.38], [-4.57, -6.55, 47.81], [-6.2, -4.91, 46.25], [-4.49, -6.47, 43.11], [-6.84, -6.88, 41.54], [-6.1, -4.79, 39.96], [-6.86, -6.89, 36.77], [-4.5, -6.48, 35.2], [-6.12, -4.82, 33.62], [-4.38, -6.33, 30.44], [-6.75, -6.76, 28.99], [-6.06, -4.72, 27.27], [-5.6, 3.02, 49.38], [-7.66, -9.05, 47.81], [-9.29, -7.4, 46.25], [-7.58, -8.96, 43.11], [-5.52, 3.11, 41.54], [-9.19, -7.28, 39.96], [-5.53, 3.1, 36.77], [-7.59, -8.97, 35.2], [-9.21, -7.32, 33.62], [-7.56, -8.86, 30.52], [-5.47, 3.19, 28.96], [-9.13, -7.16, 27.43], [-2.95, -8.21, 49.38], [-9.43, -1.56, 47.81], [-2.23, -6.16, 46.25], [-9.34, -1.47, 43.11], [-11.69, -1.89, 41.54], [-10.95, 0.21, 39.96], [-2.88, -8.14, 36.77], [-9.36, -1.48, 35.2], [-2.15, -6.07, 33.62], [-9.28, -1.39, 30.41], [-11.65, -1.79, 28.89], [-10.9, 0.29, 27.24], [-6.04, -10.7, 49.38], [-3.69, -10.3, 47.81], [-5.32, -8.65, 46.25], [-12.43, -3.97, 43.11], [-5.96, -10.62, 41.54], [-5.22, -8.53, 39.96], [-5.97, -10.63, 36.77], [-3.62, -10.22, 35.2], [-5.24, -8.57, 33.62], [-12.38, -3.84, 30.53], [-5.9, -10.5, 29.02], [-5.2, -8.42, 27.41]], "relaxed_positions_A": [[-8.83, -6.24, 6.68], [-8.82, -3.12, 6.62], [-6.61, -3.12, 8.75], [-6.62, -6.24, 8.76], [-8.83, -6.24, 10.99], [-8.83, -3.12, 10.99], [-6.62, -3.12, 13.2], [-6.62, -6.24, 13.2], [-8.83, -6.24, 15.41], [-8.83, -3.12, 15.41], [-6.62, -3.12, 17.61], [-6.62, -6.24, 17.61], [-8.81, -6.24, 19.81], [-8.81, -3.12, 19.8], [-6.59, -3.11, 22.04], [-6.59, -6.24, 22.06], [-8.82, -6.2, 24.13], [-8.76, -3.08, 24.16], [-8.83, -0.0, 6.68], [-8.82, 3.12, 6.62], [-6.61, 3.12, 8.75], [-6.62, 0.0, 8.76], [-8.83, 0.0, 10.99], [-8.83, 3.12, 10.99], [-6.62, 3.12, 13.2], [-6.62, 0.0, 13.2], [-8.83, 0.0, 15.41], [-8.83, 3.12, 15.41], [-6.62, 3.12, 17.61], [-6.62, 0.0, 17.61], [-8.83, 0.0, 19.82], [-8.83, 3.12, 19.81], [-6.62, 3.12, 22.05], [-6.62, 0.01, 22.06], [-8.82, 0.03, 24.19], [-8.89, 3.14, 24.12], [-4.42, -6.24, 6.68], [-4.4, -3.12, 6.62], [-2.2, -3.12, 8.75], [-2.21, -6.24, 8.76], [-4.41, -6.24, 10.99], [-4.41, -3.12, 10.99], [-2.21, -3.12, 13.2], [-2.21, -6.24, 13.2], [-4.41, -6.24, 15.41], [-4.41, -3.12, 15.41], [-2.21, -3.12, 17.61], [-2.21, -6.24, 17.61], [-4.41, -6.25, 19.82], [-4.42, -3.12, 19.79], [-2.25, -3.13, 22.04], [-2.21, -6.24, 22.07], [-4.39, -6.27, 24.21], [-4.44, -3.14, 24.2], [-4.42, -0.0, 6.68], [-8.82, -9.36, 6.62], [-6.61, -9.36, 8.75], [-2.21, 0.0, 8.76], [-4.41, 0.0, 10.99], [-4.41, 3.12, 10.99], [-6.62, -9.36, 13.2], [-2.21, 0.0, 13.2], [-4.41, 0.0, 15.41], [-4.41, 3.12, 15.41], [-6.62, -9.36, 17.61], [-2.21, 0.0, 17.61], [-4.43, 0.01, 19.81], [-8.82, -9.36, 19.81], [-6.62, -9.36, 22.07], [-2.25, 0.0, 22.04], [-4.43, -0.01, 24.19], [-8.85, -9.33, 24.19], [-0.0, -0.0, 6.68], [-4.4, -9.36, 6.62], [-11.03, -3.12, 8.75], [-11.03, -6.24, 8.76], [-4.41, -12.48, 10.99], [-4.41, -9.36, 10.99], [-11.03, -3.12, 13.2], [-11.03, -6.24, 13.2], [0.0, 0.0, 15.41], [-4.41, -9.36, 15.41], [-11.03, -3.12, 17.61], [-11.03, -6.24, 17.61], [-0.01, 0.0, 19.81], [-4.41, -9.36, 19.82], [-10.99, -3.11, 22.04], [-11.01, -6.23, 22.01], [-0.0, -0.02, 24.06], [-4.35, -9.41, 24.14], [-8.71, 0.51, 49.38], [-6.36, 0.92, 47.81], [-7.98, 2.56, 46.25], [-6.27, 1.0, 43.11], [-8.62, 0.59, 41.54], [-7.88, 2.68, 39.96], [-8.64, 0.58, 36.77], [-6.29, 0.99, 35.2], [-7.91, 2.65, 33.62], [-6.18, 1.07, 30.5], [-8.5, 0.72, 28.92], [-7.74, 2.8, 27.38], [-4.74, -0.74, 49.38], [-2.39, -0.33, 47.81], [-4.01, 1.32, 46.25], [-2.3, -0.24, 43.11], [-4.65, -0.66, 41.54], [-3.91, 1.44, 39.96], [-4.67, -0.67, 36.77], [-2.31, -0.25, 35.2], [-3.94, 1.4, 33.62], [-2.21, -0.15, 30.52], [-4.52, -0.54, 28.94], [-3.8, 1.55, 27.39], [-7.82, -3.23, 49.38], [-5.48, -2.83, 47.81], [-7.1, -1.18, 46.25], [-5.39, -2.74, 43.11], [-7.74, -3.15, 41.54], [-7.0, -1.06, 39.96], [-7.76, -3.16, 36.77], [-5.4, -2.75, 35.2], [-7.03, -1.1, 33.62], [-5.35, -2.66, 30.38], [-7.7, -3.04, 28.76], [-6.9, -0.91, 27.26], [-10.91, -5.73, 49.38], [-8.56, -5.32, 47.81], [-10.19, -3.68, 46.25], [-8.48, -5.24, 43.11], [-10.83, -5.65, 41.54], [-10.09, -3.56, 39.96], [-10.85, -5.66, 36.77], [-8.49, -5.25, 35.2], [-10.11, -3.59, 33.62], [-8.36, -5.08, 30.49], [-10.73, -5.5, 29.03], [-10.08, -3.47, 27.35], [-0.76, -1.99, 49.38], [-7.24, 4.66, 47.81], [-4.45, -12.41, 46.25], [-7.15, 4.75, 43.11], [-9.51, 4.34, 41.54], [-13.18, -6.05, 39.96], [-0.7, -1.91, 36.77], [-7.17, 4.74, 35.2], [-4.38, -12.33, 33.62], [-7.09, 4.85, 30.52], [-9.42, 4.44, 28.92], [-13.09, -5.91, 27.41], [-3.85, -4.48, 49.38], [-1.5, -4.08, 47.81], [-3.13, -2.43, 46.25], [-10.24, 2.25, 43.11], [-3.77, -4.4, 41.54], [-3.03, -2.31, 39.96], [-3.79, -4.41, 36.77], [-1.43, -4.0, 35.2], [-3.05, -2.35, 33.62], [-10.2, 2.32, 30.43], [-3.7, -4.27, 28.79], [-2.89, -2.15, 27.32], [-6.94, -6.98, 49.38], [-4.59, -6.57, 47.81], [-6.22, -4.92, 46.25], [-4.51, -6.48, 43.11], [-6.86, -6.9, 41.54], [-6.12, -4.8, 39.96], [-6.87, -6.91, 36.77], [-4.52, -6.49, 35.2], [-6.14, -4.84, 33.62], [-4.39, -6.33, 30.44], [-6.76, -6.76, 28.96], [-6.06, -4.72, 27.26], [-5.62, 3.01, 49.38], [-7.68, -9.07, 47.81], [-9.31, -7.42, 46.25], [-7.59, -8.98, 43.11], [-5.54, 3.09, 41.54], [-9.21, -7.3, 39.96], [-5.55, 3.08, 36.77], [-7.61, -8.99, 35.2], [-9.23, -7.34, 33.62], [-7.56, -8.86, 30.52], [-5.47, 3.19, 28.94], [-9.14, -7.15, 27.41], [-2.97, -8.23, 49.38], [-9.45, -1.58, 47.81], [-2.25, -6.17, 46.25], [-9.36, -1.49, 43.11], [-11.71, -1.9, 41.54], [-10.97, 0.19, 39.96], [-2.9, -8.15, 36.77], [-9.37, -1.5, 35.2], [-2.17, -6.09, 33.62], [-9.28, -1.39, 30.4], [-11.66, -1.79, 28.87], [-10.89, 0.3, 27.24], [-6.06, -10.72, 49.38], [-3.71, -10.32, 47.81], [-5.34, -8.67, 46.25], [-12.45, -3.99, 43.11], [-5.98, -10.64, 41.54], [-5.24, -8.55, 39.96], [-5.99, -10.65, 36.77], [-3.64, -10.24, 35.2], [-5.26, -8.59, 33.62], [-12.4, -3.85, 30.53], [-5.91, -10.51, 28.99], [-5.21, -8.41, 27.4]], "largest_force_eV_per_A": 0.009}, "run_times": ["structure search with the learned potential PET-MAD and D3 (210 atoms): 228 s on 16 vCPUs (AMD EPYC).", "r²SCAN+rVV10 potentials and edges of a bulk crystal in our DFT code, 2 runs (2 to 6 atoms): 5 to 8 s each on 16 vCPUs (AMD EPYC).", "HSE06 band edges of a bulk crystal in our DFT code, 2 runs (2 to 6 atoms): 7 to 9 s each on 16 vCPUs (AMD EPYC).", "r²SCAN+rVV10 relaxation of a slab in our DFT code, 3 runs (90 to 210 atoms): 66 to 885 s each on 16 vCPUs (Intel Xeon).", "r²SCAN+rVV10 single point of a slab in our DFT code, 3 runs (90 to 210 atoms): 89 to 227 s each on 16 vCPUs (Intel Xeon)."]}